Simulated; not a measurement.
{"formula": "Ti3AsTe3", "space_group": "P6_3/m", "property": "orbital make-up of the electronic states", "method": {"name": "r²SCAN+rVV10, with Löwdin's projections of the states", "program": "our DFT code", "known_error": "In our tests on 61 crystals, our DFT code and VASP agreed within 0.05 eV on a centre and 1 point on a share nine times in ten, but another choice of orbitals often changes a share by 10 to 60% of itself, and typically moves a centre by 0.1 eV, or by 0.3 for an early metal's d and 0.7 for a metal's p."}, "notes": ["Our DFT code projects the states on free atoms' orbitals, made orthogonal by Löwdin's method, and our own script averages over energy, so counts and shares are approximate.", "A shell's centre is the mean energy of the middle 80% of its filled states, over all its element's atoms, and its marks are the means around their 10% and 90% points. Its count includes its share of the bonds, so a formally empty shell has one too.", "Energies are from the Fermi level, and states are counted down to −17 eV. A shell may have gaps between its marks, so its centre is a mean and needn't be a level. Weight in a distant band can pull a mark far out, and the centre too.", "Densities of states are of both spins, and are converged to about 5%, except beside narrow peaks and in dips. Those at the Fermi level are averaged over about 0.1 eV, so beside a steep edge they take in its tail.", "The rest of the states lies in shells that aren't named, such as most elements' outer s, or in no orbital, as between the atoms. Most metals' empty p shells aren't projected on, so their neighbours' counts and shares take in part of that weight.", "These states are calculated without spin–orbit coupling, which would split Te 5p."], "caution": "The crystal's structure or ground state is in some doubt; see the notes after the results.", "structure": {"cell": {"a": 10.418, "c": 3.71}, "sites": [["Ti", "6h", 0.5037, 0.1448, 0.25], ["As", "2c", "1/3", "2/3", 0.25], ["Te", "6h", 0.3427, 0.2991, 0.25]], "relaxed_in": "r²SCAN+rVV10", "starting_structure": "a guess, made by putting other elements into another crystal's structure, and relaxing or resizing it with learned potentials"}, "values": {"filled_shells": {"Ti 3d": {"electrons_per_atom": 2.9, "centre_eV": -2.11, "lower_mark_eV": -5.8, "upper_mark_eV": -0.3}, "As 4s": {"electrons_per_atom": 1.6, "centre_eV": -11.36, "lower_mark_eV": -12.3, "upper_mark_eV": -9.7}, "As 4p": {"electrons_per_atom": 3.9, "centre_eV": -3.46, "lower_mark_eV": -5.4, "upper_mark_eV": -1.7}, "Te 5s": {"electrons_per_atom": 1.8, "centre_eV": -11.61, "lower_mark_eV": -12.4, "upper_mark_eV": -9.3}, "Te 5p": {"electrons_per_atom": 4.4, "centre_eV": -3.24, "lower_mark_eV": -5.1, "upper_mark_eV": -1.6}}, "states_at_the_fermi_level_per_eV_per_atom": 0.41, "mean_states_per_eV_per_atom_in_ranges_from_the_fermi_level": {"−1.5 to 0 eV": 0.44, "−0.3 to 0 eV": 0.53, "0 to 0.3 eV": 0.52, "0 to 1.5 eV": 0.93}, "shares_at_the_fermi_level_percent": {"Ti 3d": 86, "Te 5p": 7, "As 4p": 2, "the rest": 4}, "states_at_the_fermi_level_per_eV_per_atom_of_its_element": {"Ti 3d": 0.82, "As 4s": 0.001, "As 4p": 0.054, "Te 5s": 0.003, "Te 5p": 0.071}}, "ground_state": {"method": "r²SCAN+rVV10", "program": "our DFT code", "energy_above_hull_meV_per_atom": 1, "magnetic_order": "ferromagnetic", "kind_of_order_is_decided_in_this_method": false}, "notes_on_the_results": {"notes": ["Within 1.5 eV of the Fermi level the density of states, per eV and atom and averaged over about 0.1 eV, is highest (1.38) at +1.45 eV. Within 1.5 eV of the Fermi level it is lowest (0.24) at −0.95 eV.", "The remaining notes are on the crystal's structure and ground state.", "The magnetic order is undecided, since the lowest states are too close to rank with confidence. DFT often gives a metal weak moments that the real one lacks, so this one's may not be real.", "In its magnetic order, a distortion strains the crystal by up to 0.5% and shifts atoms by up to 0.03 Å, which is averaged out in the structure that is given."]}, "run_times": {"this_property": ["Our DFT code, r²SCAN+rVV10 single point with density of states (14 atoms, 160 k-points, 1,152-point k-mesh for the density of states, spin-polarised): 4.4 min on 16 vCPUs (AMD EPYC)."]}}